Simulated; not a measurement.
{"subject": "Diffusion of F along the Σ9 (114)[1-10] symmetric tilt boundary of Mo (bcc)", "series": ["Solutes and the host's own atoms diffusing along the Σ9 (114)[1-10] symmetric tilt boundary of Mo (bcc), in which the moving element changes", "Diffusion of F along grain boundaries of Mo (bcc), in which the boundary changes", "Diffusion of F along the Σ9 (114)[1-10] symmetric tilt boundary of metals, in which the host changes"], "method": "Plane-wave PAW r²SCAN in our DFT code, at a cutoff of 570 eV, with no spin–orbit coupling, zero-point energy, tunnelling or entropy. The periodic cell has 144 sites and one defect, 8.9 Å from its images. Its size is fixed, as are the atoms at its second boundary, 13.6 Å away. The perfect crystal's cell has 128 sites, and meshes that are about as dense. A learned potential proposed the defect's forms and the hops between them, some of several atoms at once, within about 4.5 Å of the boundary. An optimiser of ours then relaxed on r²SCAN's forces the forms that might be lowest, and the forms and saddles of the lowest routes, aiming at 0.03 eV/Å, on 5 k-points and with a Gaussian smearing of 0.25 eV. Those runs had no spin. Hops in which atoms pass from site to site in a ring round the cell were left out. Each relaxed hop was traced from end to end, in steps that move no atom by more than about 1 Å, so a short one may have no points but its ends and its top. No frequencies were calculated. Each energy is a single point on 24 k-points, with a search for lower electronic states, extrapolated from a smearing of 0.15 eV. There the program solves a few k-points and interpolates to the rest, and the search's trials take a coarser mesh. The other methods are such single points on r²SCAN's deciding structures, on 24 k-points, scaled to their own volume of Mo: PBEsol (510 eV, lengths × 0.9932) and RPBE (510 eV, lengths × 1.008). Lengths, charges and moments are r²SCAN's. A route is a chain of hops that carries F on without end, at least partly along the named direction, and its migration barrier is its highest point over that defect's lowest form. A guest and its vacancy or extra atom travel together, within about half the cell's width, so routes on which they part are left out. Each activation energy counts from the lowest state in its own cell, so where the boundary binds the mover it can have a higher one than the crystal and still carry more. An activation energy adds the cost of forming that defect from the lowest state of F in the same cell, with the host's atoms taken from or given to the perfect crystal.", "known_errors": "In random cases without a gap, a second search, twice as hard and on another potential, changed the easiest direction's value by 0.03 eV on average (2% of the mean value), and by over 0.1 eV in 4 of 32, and the other direction's by 0.02 eV on average (1% of the mean value), and by over 0.1 eV in 3 of 32. In tests, mostly of metals' grain boundaries, a new search in a cell of about twice the area changed the easiest direction's value by 0.15 eV on average (8% of the mean value), and by over 0.1 eV in 7 of 12, and the other direction's by 0.13 eV on average (6% of the mean value), and by over 0.1 eV in 3 of 11. One ordered boundary or interface at 0 K isn't a real one, which is more disordered and has many routes.", "lab_check": "This sort missed its lab check, of activation energies in metals. Differences between guests in one metal were off by 0.41 eV, or 148% of their measured size. Differences between metals' self-diffusion were off by 0.50 eV, or 54% of their measured size. Most guests' measurements are of the triple product, which includes segregation, and were compared with the route's top over the guest in the perfect crystal. The median of three of our higher-energy boundaries stood for a polycrystal. Each was taken in its easiest direction, though a real polycrystal needs the harder ones too.", "clean_boundary": {"method": "r²SCAN", "crystal": "bcc", "sigma": 9, "disorientation_deg": 38.94, "energy_J_m2": 2.092, "excess_volume_A": 0.28, "work_of_separation_J_m2": 4.62, "roomiest_hole_radius_A": 2.16, "roomiest_hole_radius_in_the_bulk_A": 1.76, "repeat_in_coincidence_cells": 1, "found_by": "A search of 4,079 trials on interatomic potentials, ranked by the learned PET-MAD, varied the grains' slide, the boundary's number of atoms and its repeat, at the crystal's composition. r²SCAN relaxed the lowest candidates, and this is the lowest of those that ended soundly, or the simplest that ties with it."}, "in_the_perfect_crystal": [{"defect": "F on a site", "searched": {"PET-MAD": {"starts": 5, "forms": 1}, "r²SCAN": {"forms": 1}}, "forms": [{"form": "A", "F": {"neighbours_A": {"Mo": [2.16, 2.32, 2.32, 2.33, 2.33]}, "next_atom_beyond_those_A": 3.35, "Voronoi_volume_A3": 14.7, "from_the_nearest_Mo_site_A": 1.08, "Bader_charge_e": -0.79}, "over_the_lowest_form_eV": {"r²SCAN": 0.0}}], "lowest_form_over_the_lowest_state_of_F_here_eV": {"r²SCAN": 0.0, "PBEsol": 0.0, "RPBE": 0.0}}, {"defect": "F in place of Mo, with one Mo vacancy", "not_calculated": "The learned potential put this defect's forms, and any routes that it found, over 1 eV above another's."}, {"defect": "F as an interstitial", "searched": {"PET-MAD": {"starts": 18, "forms": 1, "paths": 12}, "r²SCAN": {"forms": 1, "paths": 4}}, "forms": [{"form": "A", "F": {"neighbours_A": {"Mo": [2.03, 2.03, 2.03, 2.04]}, "next_atom_beyond_those_A": 2.9, "Voronoi_volume_A3": 11.0, "Bader_charge_e": -0.82}, "over_the_lowest_form_eV": {"r²SCAN": 0.0}}], "lowest_form_over_the_lowest_state_of_F_here_eV": {"r²SCAN": 0.35, "PBEsol": 0.41, "RPBE": 0.51}, "main_hops": [{"hop": 1, "between_forms": ["A", "A"], "atoms_that_move_A": [["F", 1.58]], "F_at_the_top": {"neighbours_A": {"Mo": [1.99, 1.99, 2.07, 2.35, 2.36]}, "next_atom_beyond_those_A": 2.78, "Voronoi_volume_A3": 11.0, "Bader_charge_e": -0.83}, "top_over_its_two_ends_eV": {"r²SCAN": [0.22, 0.22]}, "top_over_the_lowest_form_eV": {"r²SCAN": 0.22}}], "lowest_route_in_any_direction": {"hops_in_a_repeat": 2, "repeat_A": 3.15, "highest_hop": 1, "migration_barrier_eV": {"r²SCAN": 0.22, "PBEsol": 0.24, "RPBE": 0.21}}}], "at_the_boundary": [{"defect": "F on a site", "searched": {"PET-MAD": {"starts": 28, "forms": 13}, "r²SCAN": {"forms": 6}}, "forms": [{"form": "A", "F": {"height_A": 1.23, "neighbours_A": {"Mo": [2.2, 2.25, 2.35]}, "next_atom_beyond_those_A": 2.63, "Voronoi_volume_A3": 16.4, "from_the_nearest_Mo_site_A": 1.13, "Bader_charge_e": -0.81}, "over_the_lowest_form_eV": {"r²SCAN": 0.0}}, {"form": "B", "F": {"height_A": 1.41, "neighbours_A": {"Mo": [2.21, 2.22, 2.36]}, "next_atom_beyond_those_A": 2.71, "Voronoi_volume_A3": 16.5, "from_the_nearest_Mo_site_A": 1.05, "Bader_charge_e": -0.81}, "over_the_lowest_form_eV": {"r²SCAN": 0.07}}], "lowest_form_over_the_lowest_state_of_F_here_eV": {"r²SCAN": 0.93, "PBEsol": 0.95, "RPBE": 0.8}}, {"defect": "F in place of Mo, with one Mo vacancy", "not_calculated": "The learned potential put this defect's forms, and any routes that it found, over 1 eV above another's."}, {"defect": "F as an interstitial", "searched": {"PET-MAD": {"starts": 102, "forms": 47, "paths": 1196}, "r²SCAN": {"forms": 12, "paths": 10, "further_tops_looked_at": 15}}, "forms": [{"form": "A", "F": {"height_A": 0.09, "neighbours_A": {"Mo": [2.18, 2.23, 2.29, 2.31]}, "next_atom_beyond_those_A": 2.67, "Voronoi_volume_A3": 13.8, "Bader_charge_e": -0.82}, "over_the_lowest_form_eV": {"r²SCAN": 0.0}}, {"form": "B", "F": {"height_A": 0.09, "neighbours_A": {"Mo": [2.19, 2.24, 2.29, 2.31]}, "next_atom_beyond_those_A": 2.65, "Voronoi_volume_A3": 13.8, "Bader_charge_e": -0.82}, "over_the_lowest_form_eV": {"r²SCAN": 0.02}}, {"form": "C", "F": {"height_A": 0.99, "neighbours_A": {"Mo": [2.13, 2.14, 2.14, 2.22, 2.55]}, "next_atom_beyond_those_A": 3.13, "Voronoi_volume_A3": 13.3, "Bader_charge_e": -0.81}, "over_the_lowest_form_eV": {"r²SCAN": 0.38}}, {"form": "D", "F": {"height_A": 0.66, "neighbours_A": {"Mo": [2.06, 2.09, 2.12, 2.36]}, "next_atom_beyond_those_A": 2.96, "Voronoi_volume_A3": 13.6, "Bader_charge_e": -0.81}, "over_the_lowest_form_eV": {"r²SCAN": 0.68}}, {"form": "E", "F": {"height_A": 1.45, "neighbours_A": {"Mo": [2.17, 2.19, 2.2, 2.35, 2.48, 2.65]}, "next_atom_beyond_those_A": 3.17, "Voronoi_volume_A3": 12.7, "Bader_charge_e": -0.83}, "over_the_lowest_form_eV": {"r²SCAN": 0.71}}], "lowest_form_over_the_lowest_state_of_F_here_eV": {"r²SCAN": 0.0, "PBEsol": 0.0, "RPBE": 0.0}, "main_hops": [{"hop": 1, "between_forms": ["B", "B"], "atoms_that_move_A": [["F", 1.41]], "F_at_the_top": {"height_A": 0.08, "neighbours_A": {"Mo": [2.22, 2.23, 2.25, 2.46, 2.54, 2.81, 2.82]}, "next_atom_beyond_those_A": 3.38, "Voronoi_volume_A3": 13.8, "Bader_charge_e": -0.83}, "top_over_its_two_ends_eV": {"r²SCAN": [0.2, 0.2]}, "top_over_the_lowest_form_eV": {"r²SCAN": 0.22}}, {"hop": 2, "between_forms": ["B", "C"], "atoms_that_move_A": [["F", 1.37], ["Mo", 0.87]], "F_at_the_top": {"height_A": 0.75, "neighbours_A": {"Mo": [2.12, 2.17, 2.19, 2.37, 2.39]}, "next_atom_beyond_those_A": 2.97, "Voronoi_volume_A3": 13.3, "Bader_charge_e": -0.82}, "top_over_its_two_ends_eV": {"r²SCAN": [0.63, 0.27]}, "top_over_the_lowest_form_eV": {"r²SCAN": 0.64}}, {"hop": 3, "between_forms": ["E", "C"], "atoms_that_move_A": [["F", 1.23]], "F_at_the_top": {"height_A": 1.28, "neighbours_A": {"Mo": [2.12, 2.17, 2.18]}, "next_atom_beyond_those_A": 2.47, "Voronoi_volume_A3": 13.3, "Bader_charge_e": -0.82}, "top_over_its_two_ends_eV": {"r²SCAN": [0.09, 0.42]}, "top_over_the_lowest_form_eV": {"r²SCAN": 0.8}}, {"hop": 4, "between_forms": ["E", "D"], "atoms_that_move_A": [["F", 1.28]], "F_at_the_top": {"height_A": 1.17, "neighbours_A": {"Mo": [2.13, 2.15, 2.33, 2.34, 2.58]}, "next_atom_beyond_those_A": 2.7, "Voronoi_volume_A3": 13.2, "Bader_charge_e": -0.82}, "top_over_its_two_ends_eV": {"r²SCAN": [0.15, 0.18]}, "top_over_the_lowest_form_eV": {"r²SCAN": 0.86}}, {"hop": 5, "between_forms": ["D", "C"], "atoms_that_move_A": [["F", 4.1]], "F_at_the_top": {"height_A": 1.19, "neighbours_A": {"Mo": [2.01, 2.02, 2.02, 2.35]}, "next_atom_beyond_those_A": 2.88, "Voronoi_volume_A3": 12.5, "Bader_charge_e": -0.82}, "top_over_its_two_ends_eV": {"r²SCAN": [2.3, 2.6]}, "top_over_the_lowest_form_eV": {"r²SCAN": 2.98}}], "lowest_route_along_[1-10]": {"hops_in_a_repeat": 6, "repeat_A": {"[1-10]": 4.46, "[22-1]": 0.0}, "highest_hop": 3, "migration_barrier_eV": {"r²SCAN": 0.8, "PBEsol": 0.77, "RPBE": 0.76}}, "lowest_route_along_[22-1]": {"hops_in_a_repeat": 3, "repeat_A": {"[1-10]": 2.23, "[22-1]": 4.73}, "highest_hop": 5, "migration_barrier_eV": {"r²SCAN": 2.98, "PBEsol": 3.04, "RPBE": 2.85}}}], "result": {"in the perfect crystal": {"carried_in_r²SCAN_by": "F as an interstitial", "activation_energy_eV": {"r²SCAN": 0.57, "PBEsol": 0.65, "RPBE": 0.71}}, "along [1-10]": {"carried_in_r²SCAN_by": "F as an interstitial", "activation_energy_eV": {"r²SCAN": 0.8, "PBEsol": 0.77, "RPBE": 0.76}}, "along [22-1]": {"carried_in_r²SCAN_by": "F as an interstitial", "activation_energy_eV": {"r²SCAN": 2.98, "PBEsol": 3.04, "RPBE": 2.85}}, "segregation_energy_eV_negative_if_bound": {"r²SCAN": -2.78, "PBEsol": -2.67, "RPBE": -2.52}, "easiest_top_over_the_lowest_state_in_the_perfect_crystal_eV": {"r²SCAN": -1.98, "PBEsol": -1.89, "RPBE": -1.75}, "easiest_direction_less_the_perfect_crystal_eV": {"r²SCAN": 0.23, "PBEsol": 0.12, "RPBE": 0.05}, "agreement": "In r²SCAN and PBEsol the activation energy is higher along the boundary. In RPBE the difference is within 0.05 eV of zero. They span 0.18 eV, or 78% of the largest.", "with_the_segregation_energy_counted": {"about": "That difference plus the segregation energy is the change in the activation energy of the flux of F, while it's dilute and in equilibrium with the perfect crystal. A strongly bound one soon fills its sites, and then gains less.", "easiest_direction_less_the_perfect_crystal_eV": {"r²SCAN": -2.55, "PBEsol": -2.55, "RPBE": -2.47}, "agreement": "The methods agree on the sign. In r²SCAN, PBEsol and RPBE that flux has a lower activation energy along the boundary. They span 0.08 eV, or 3% of the largest."}, "second_code": "On the same structures and the relaxations' k-points, r²SCAN gives the easiest route a migration barrier of 0.80 eV in our DFT code and 0.80 eV in VASP, 0% apart.", "log10_rates": {"about": "The common logarithm of (kT/h) exp(−E/kT), per second, with that activation energy as E. The prefactor is assumed, and entropies and correlation are left out, so it may be off by a few powers of ten.", "at_100_C": {"easiest direction": {"r²SCAN": 2.1, "PBEsol": 2.5, "RPBE": 2.6, "spread": 0.5}, "perfect crystal": {"r²SCAN": 5.2, "PBEsol": 4.1, "RPBE": 3.3, "spread": 1.9}}, "at_400_C": {"easiest direction": {"r²SCAN": 7.2, "PBEsol": 7.4, "RPBE": 7.5, "spread": 0.3}, "perfect crystal": {"r²SCAN": 8.9, "PBEsol": 8.3, "RPBE": 7.8, "spread": 1.1}}}}, "structures": {"of": "F as an interstitial, at the boundary, relaxed in r²SCAN", "cell_A": [[8.9117, 0.0, 0.0], [0.0, 9.4523, 0.0], [0.0, 0.0, 27.2938]], "boundary_at_z_A": 13.65, "symbols": "Mo Mo Mo Mo Mo Mo Mo Mo Mo Mo Mo Mo Mo Mo Mo Mo Mo Mo Mo Mo Mo Mo Mo Mo Mo Mo Mo Mo Mo Mo Mo Mo Mo Mo Mo Mo Mo Mo Mo Mo Mo Mo Mo Mo Mo Mo Mo Mo Mo Mo Mo Mo Mo Mo Mo Mo Mo Mo Mo Mo Mo Mo Mo Mo Mo Mo Mo Mo Mo Mo Mo Mo Mo Mo Mo Mo Mo Mo Mo Mo Mo Mo Mo Mo Mo Mo Mo Mo Mo Mo Mo Mo Mo Mo Mo Mo Mo Mo Mo Mo Mo Mo Mo Mo Mo Mo Mo Mo Mo Mo Mo Mo Mo Mo Mo Mo Mo Mo Mo Mo Mo Mo Mo Mo Mo Mo Mo Mo Mo Mo Mo Mo Mo Mo Mo Mo Mo Mo Mo Mo Mo Mo Mo Mo F", "lowest_form_A": [[1.11, 3.7, 0.08], [1.11, 1.07, 0.3], [-1.11, 3.19, 1.47], [3.34, 0.53, 25.36], [-1.11, 3.08, 26.03], [5.57, 3.7, 0.08], [5.57, 1.07, 0.3], [3.34, 3.19, 1.47], [7.8, 0.53, 25.36], [3.34, 3.08, 26.03], [3.34, 8.43, 0.08], [3.34, 5.8, 0.3], [1.11, 7.92, 1.47], [5.57, 5.26, 25.36], [1.11, 7.8, 26.03], [7.8, 8.43, 0.08], [7.8, 5.8, 0.3], [5.57, 7.92, 1.47], [10.03, 5.26, 25.36], [5.57, 7.8, 26.03], [3.34, 0.62, 2.08], [1.12, 2.66, 2.85], [1.11, 0.06, 3.55], [3.34, 2.12, 4.34], [1.12, 4.25, 5.04], [1.12, 1.62, 5.8], [-1.12, 3.72, 6.51], [3.34, 1.08, 7.31], [1.11, 3.19, 8.0], [1.11, 0.57, 8.76], [-1.11, 2.68, 9.48], [3.34, 0.03, 10.28], [1.11, 2.16, 10.98], [-1.11, 4.18, 11.69], [3.32, 1.67, 12.38], [1.03, 1.05, 13.74], [1.12, 3.61, 13.94], [3.32, 1.59, 15.13], [-1.12, 4.11, 15.77], [1.11, 2.08, 16.53], [1.11, 4.68, 17.21], [-1.11, 2.6, 18.02], [1.11, 0.48, 18.74], [1.12, 3.1, 19.49], [3.35, 0.99, 20.19], [-1.11, 3.64, 20.98], [1.12, 1.52, 21.69], [1.11, 4.15, 22.44], [3.34, 2.02, 23.16], [-1.11, 4.68, 23.94], [1.12, 2.56, 24.66], [7.8, 0.62, 2.08], [5.57, 2.66, 2.85], [5.57, 0.06, 3.55], [7.8, 2.12, 4.34], [5.57, 4.25, 5.04], [5.57, 1.62, 5.8], [3.34, 3.72, 6.52], [7.79, 1.08, 7.3], [5.57, 3.2, 8.01], [5.56, 0.57, 8.76], [3.33, 2.68, 9.48], [7.81, 0.03, 10.27], [5.57, 2.15, 10.98], [3.34, 4.18, 11.71], [7.81, 1.66, 12.37], [5.56, 1.08, 13.74], [5.56, 3.72, 13.99], [7.8, 1.57, 15.13], [3.34, 4.11, 15.75], [5.57, 2.07, 16.53], [5.57, 4.67, 17.24], [3.34, 2.6, 18.02], [5.56, 0.49, 18.74], [5.57, 3.11, 19.48], [7.79, 0.99, 20.19], [3.34, 3.64, 20.98], [5.57, 1.52, 21.7], [5.57, 4.15, 22.44], [7.8, 2.02, 23.16], [3.34, 4.68, 23.94], [5.57, 2.56, 24.66], [5.57, 5.35, 2.08], [3.34, 7.38, 2.86], [3.34, 4.78, 3.55], [5.57, 6.85, 4.34], [3.34, 8.98, 5.04], [3.34, 6.34, 5.8], [1.11, 8.45, 6.52], [5.57, 5.81, 7.3], [3.34, 7.92, 8.01], [3.34, 5.29, 8.77], [1.12, 7.41, 9.48], [5.57, 4.74, 10.24], [3.35, 6.86, 10.98], [1.09, 8.92, 11.62], [5.59, 6.3, 12.35], [3.33, 5.73, 13.72], [4.02, 8.35, 13.75], [5.59, 6.25, 15.13], [1.09, 8.86, 15.86], [3.35, 6.8, 16.5], [3.34, 9.4, 17.22], [1.12, 7.33, 18.02], [3.34, 5.21, 18.71], [3.34, 7.83, 19.48], [5.57, 5.72, 20.19], [1.12, 8.36, 20.99], [3.34, 6.25, 21.69], [3.34, 8.87, 22.44], [5.57, 6.75, 23.16], [1.12, 9.41, 23.95], [3.34, 7.28, 24.65], [10.03, 5.35, 2.08], [7.8, 7.38, 2.85], [7.8, 4.78, 3.55], [10.03, 6.85, 4.34], [7.8, 8.98, 5.04], [7.8, 6.34, 5.8], [5.57, 8.45, 6.51], [10.03, 5.8, 7.3], [7.8, 7.92, 8.0], [7.8, 5.29, 8.76], [5.58, 7.4, 9.47], [10.02, 4.75, 10.27], [7.79, 6.86, 10.96], [5.6, 8.93, 11.66], [10.0, 6.28, 12.33], [7.81, 5.75, 13.72], [7.44, 8.37, 13.77], [10.0, 6.23, 15.14], [5.6, 8.87, 15.83], [7.79, 6.8, 16.52], [7.81, 9.4, 17.23], [5.58, 7.32, 18.03], [7.8, 5.21, 18.72], [7.8, 7.83, 19.48], [10.03, 5.72, 20.19], [5.57, 8.36, 20.99], [7.8, 6.25, 21.69], [7.8, 8.87, 22.44], [10.03, 6.75, 23.16], [5.57, 9.41, 23.94], [7.8, 7.28, 24.65], [1.84, 8.42, 13.74]], "top_of_the_easiest_route_A": [[1.11, 3.7, 0.08], [1.11, 1.07, 0.3], [-1.11, 3.19, 1.47], [3.34, 0.53, 25.36], [-1.11, 3.08, 26.03], [5.57, 3.7, 0.08], [5.57, 1.07, 0.3], [3.34, 3.19, 1.47], [7.8, 0.53, 25.36], [3.34, 3.08, 26.03], [3.34, 8.43, 0.08], [3.34, 5.8, 0.3], [1.11, 7.92, 1.47], [5.57, 5.26, 25.36], [1.11, 7.8, 26.03], [7.8, 8.43, 0.08], [7.8, 5.8, 0.3], [5.57, 7.92, 1.47], [10.03, 5.26, 25.36], [5.57, 7.8, 26.03], [3.34, 0.63, 2.08], [1.11, 2.66, 2.85], [1.11, 0.06, 3.55], [3.33, 2.13, 4.34], [1.1, 4.26, 5.04], [1.1, 1.62, 5.8], [-1.13, 3.74, 6.51], [3.33, 1.09, 7.3], [1.1, 3.2, 8.0], [1.1, 0.56, 8.75], [-1.14, 2.7, 9.47], [3.34, 0.02, 10.26], [1.16, 2.04, 10.93], [-1.29, 4.28, 11.64], [3.37, 1.62, 12.38], [1.12, 1.0, 13.76], [1.22, 3.65, 14.4], [3.37, 1.51, 15.14], [-1.1, 4.1, 15.77], [1.14, 2.06, 16.56], [1.14, 4.68, 17.29], [-1.1, 2.58, 18.02], [1.13, 0.45, 18.72], [1.13, 3.09, 19.49], [3.36, 0.98, 20.2], [-1.1, 3.63, 20.99], [1.12, 1.51, 21.69], [1.12, 4.14, 22.45], [3.35, 2.02, 23.16], [-1.11, 4.68, 23.94], [1.12, 2.56, 24.66], [7.79, 0.63, 2.08], [5.57, 2.66, 2.85], [5.56, 0.06, 3.55], [7.79, 2.13, 4.34], [5.56, 4.25, 5.04], [5.56, 1.62, 5.8], [3.33, 3.73, 6.51], [7.78, 1.09, 7.3], [5.55, 3.2, 8.0], [5.55, 0.57, 8.76], [3.32, 2.69, 9.48], [7.78, 0.03, 10.27], [5.56, 2.15, 10.98], [3.38, 4.2, 11.65], [7.73, 1.59, 12.36], [5.58, 1.02, 13.74], [5.6, 3.65, 14.0], [7.81, 1.52, 15.12], [3.38, 4.1, 15.78], [5.59, 2.06, 16.53], [5.6, 4.66, 17.24], [3.36, 2.58, 18.03], [5.59, 0.46, 18.72], [5.59, 3.09, 19.49], [7.81, 0.98, 20.2], [3.36, 3.63, 20.99], [5.58, 1.51, 21.69], [5.58, 4.14, 22.44], [7.8, 2.02, 23.16], [3.35, 4.68, 23.95], [5.57, 2.56, 24.66], [5.57, 5.35, 2.08], [3.34, 7.39, 2.85], [3.34, 4.79, 3.55], [5.56, 6.86, 4.34], [3.33, 8.98, 5.04], [3.33, 6.35, 5.8], [1.1, 8.46, 6.51], [5.55, 5.82, 7.29], [3.32, 7.93, 8.0], [3.31, 5.31, 8.75], [1.1, 7.42, 9.48], [5.52, 4.78, 10.25], [3.32, 6.9, 10.98], [1.11, 8.92, 11.71], [5.54, 6.39, 12.38], [3.36, 5.75, 13.71], [3.34, 8.36, 14.0], [5.59, 6.26, 15.12], [1.13, 8.82, 15.73], [3.36, 6.78, 16.53], [3.36, 9.38, 17.23], [1.13, 7.31, 18.03], [3.37, 5.19, 18.73], [3.36, 7.82, 19.48], [5.58, 5.71, 20.2], [1.13, 8.36, 20.99], [3.35, 6.24, 21.69], [3.35, 8.86, 22.44], [5.58, 6.75, 23.16], [1.12, 9.41, 23.94], [3.35, 7.28, 24.65], [10.02, 5.35, 2.08], [7.8, 7.39, 2.85], [7.79, 4.79, 3.55], [10.02, 6.86, 4.34], [7.79, 8.98, 5.04], [7.78, 6.35, 5.8], [5.56, 8.46, 6.51], [10.01, 5.81, 7.31], [7.78, 7.93, 8.0], [7.78, 5.31, 8.75], [5.56, 7.43, 9.48], [10.01, 4.78, 10.24], [7.78, 6.89, 10.98], [5.56, 8.93, 11.69], [10.03, 6.42, 12.37], [7.77, 5.78, 13.74], [7.81, 8.37, 14.0], [10.04, 6.25, 15.14], [5.59, 8.82, 15.76], [7.82, 6.78, 16.54], [7.82, 9.38, 17.23], [5.59, 7.31, 18.01], [7.81, 5.19, 18.72], [7.81, 7.82, 19.48], [10.04, 5.72, 20.21], [5.58, 8.35, 20.98], [7.81, 6.24, 21.69], [7.81, 8.86, 22.44], [10.03, 6.75, 23.16], [5.58, 9.41, 23.94], [7.8, 7.28, 24.65], [0.63, 3.6, 12.36]]}, "run_times": ["search for forms and paths on the learned potential PET-MAD, 22 runs (127 to 145 atoms): 2 to 2,826 s each on 8 vCPUs (AMD EPYC, Intel Xeon).", "search for forms and paths on the learned potential PET-MAD, 2 runs (143 to 145 atoms): 7,410 to 7,788 s each on 16 vCPUs (AMD EPYC).", "r²SCAN relaxations of forms, paths and saddles in our DFT code, 45 runs (128 to 145 atoms): 26 to 5,921 s each on 16 vCPUs (AMD EPYC, AMD EPYC 9755, Intel Xeon, Intel Xeon 6975P-C).", "r²SCAN single point, with a search for lower electronic states, in our DFT code, 13 runs (144 to 145 atoms): 58 to 75 s each on one H100.", "PBEsol stresses of the perfect crystal, for its lattice, in our DFT code (1 atoms): 5 s on 16 vCPUs (AMD EPYC).", "PBEsol single point, with a search for lower electronic states, in our DFT code, 5 runs (144 to 145 atoms): 28 to 36 s each on one H100.", "RPBE stresses of the perfect crystal, for its lattice, in our DFT code (1 atoms): 4 s on 16 vCPUs (AMD EPYC).", "RPBE single point, with a search for lower electronic states, in our DFT code, 6 runs (144 to 145 atoms): 29 to 39 s each on one H100.", "PBEsol single point, with a search for lower electronic states, in our DFT code, 4 runs (128 to 144 atoms): 29 to 35 s each on one H200.", "r²SCAN single point, with a search for lower electronic states, in our DFT code, 3 runs (128 to 129 atoms): 37 to 40 s each on one H200.", "RPBE single point, with a search for lower electronic states, in our DFT code, 3 runs (128 to 129 atoms): 16 to 25 s each on one H200.", "r²SCAN relaxations of forms, paths and saddles in our DFT code, in which at least one calculation stopped for want of memory, 5 runs: 123 to 433 s each on 8 vCPUs (AMD EPYC).", "r²SCAN relaxations of forms, paths and saddles in our DFT code (129 atoms): 398 s on 32 vCPUs (AMD EPYC).", "r²SCAN single point, with a search for lower electronic states, in our DFT code (128 atoms): 310 s on 16 vCPUs (AMD EPYC).", "PBEsol single point, with a search for lower electronic states, in our DFT code (128 atoms): 219 s on 16 vCPUs (AMD EPYC).", "RPBE single point, with a search for lower electronic states, in our DFT code (128 atoms): 174 s on 16 vCPUs (AMD EPYC)."]}